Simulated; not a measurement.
{"series": "Thermal ALD from NiCp2 and Si3H8", "what_changes": "the film or its face", "about": "These values are gathered from the members' own records, and the series may have further members that aren't given here. A pair of members is compared in the methods that have both. The methods disagree on it if two put it in opposite orders, each by more than any stated margin, and it's otherwise too close to tell if one is within that margin. Signs are counted likewise. A percentage is null where the mean size is within the margin. Agreement between methods doesn't show that they're right.", "quantities": [{"quantity": "the lowest temperature at which the precursor by itself goes on depositing its metal, or a carbide, nitride, oxide or phosphide of it, in K", "methods_and_checks": ["Our own mean-field simulations of thermal ALD on one face of the film, every 25 °C from 50 to 650 °C, with rate constants from plane-wave DFT: rev-vdW-DF2's structures and vibrations, and each functional's single points. Doses are 10 Pa of the precursor for 2 s and 100 Pa of each co-reactant for 10 s. optB88-vdW is close kin to rev-vdW-DF2, and RPBE has no dispersion, which can give a molecule a false barrier to landing. The model has only the film's own surface and buries free carbon only where a quantity says so, so it can miss the decomposition that ends a real window. It assumes that by-products never return, so that an uphill cycle can run, that a dose of Si or B limits itself, and that just one layer of a compound film can react in a cycle, and mixes freely. It also assumes that H and a co-reactant's own species don't crowd the precursor's, though in DFT's layers they do. Many windows rest on that, so a note gives rev-vdW-DF2's value with shared crowding where it differs. Each cycle has its own list of steps, whose choice can change a carbon-bearing precursor's growth hundreds of times, and decide whether there is any. A full layer can jam, since a step's products need their whole size in it, which can give a false lack of growth. Growth can be very sensitive to those sizes: making one residue 7% smaller cut one cycle's a hundredfold, and giving fragments that differ only in H their own sizes, in place of one, moved some onsets by over 200 K, in several functionals alike. Growth counts as the film's where it's near its composition, the precursor doesn't go on depositing with its residues, and no one foreign solid stays favoured, with over one atom a nm² of its foreign elements on the face, through all the doses (in unlimited growth, the precursor's) of the last cycle, or of most of the last ones where they swing. One usually is after some dose, so a real film may be impure. Growth doesn't count as self-limited where a longer dose of the precursor, or of a co-reactant with Al or Zn, was found to raise the deposit steeply, to several layers. All four functionals put every checked deposition from a halide, a carbonyl or RuO4 too far uphill, by about half of its enthalpy's mean size, so a lack of growth, or etching, may be false even where they agree. This model missed our pass mark against published processes (70% of each outcome right, and temperatures within 50 K, better than guessing their median and 75% in order). So did an earlier version, whose cases guided its changes. It ran at its own doses, on flat faces, and is fitted to no case, but wasn't built blind to any. Growth counted, self-limited or not, at any temperature that the paper tried, unless one foreign solid stayed favoured. The figures are rev-vdW-DF2's. Its new cases are too few for a pass. Of 6 processes that grew the metal, it grew it in 3, but all of those are just old cases with one more dose. In 6 that grew an oxide or a nitride, it grew no metal, but nothing else either. For 7 precursors, its temperatures of decomposition were a mean 219 K from the published ones (42% of the absolute temperature; +162 K with its sign), or 120 K (23%; +40 K) if their carbon can become graphite, against 85 K for guessing their median. Many of the published ones are only upper bounds, and one is disputed. On the old cases, which are no test of the changes, it grew the metal in 19 of the 24 that did (RPBE in 4, and rev-vdW-DF2 in 2 if every adsorbate crowds every other), and wrongly in 3 of the 11 that didn't. It was off by 78 K (16%; +58 K) in 18 lowest reported temperatures of growth, against 47 K for guessing, and by 267 K (50%; +255 K) in 8 of decomposition, or 126 K (24%; +37 K) with graphite, against 86 K. Temperatures outside 50 to 650 °C count as those ends, and without graphite 9 of the 15 precursors didn't decompose below 650 °C. Most of the processes that grew the metal burn the ligands of Ru, Rh or Ir, and none confirms the model's growth from a chloride, or of a silicide or an aluminide. The model also missed our pass mark on published processes for Co, Cu, Ni, Pt, W and four nitrides, with no silicide or aluminide among them. They were listed beforehand, but the model was then changed after runs on closely related cycles, and a few weren't calculated. In rev-vdW-DF2 it grew the metal in 13 of 15 that did (7 if every adsorbate crowds every other, and 4 in RPBE), though two of those were only a Cu precursor's own decomposition. The count stayed at 13 until more of nitrogen's steps were added, which made it 14, but that came after these results had been seen, so the gain is no test. It grew the metal in just 2 of 12 more that had been set aside as poorer tests. It grew a conducting nitride in 2 of 10 that did, and only from 450 °C. Of 28 that gave an oxide, another nitride or nothing, it wrongly grew the conductor in 11 (4 with that crowding), and nothing in 14. With O₂ or O₃ as the only co-reactant, all 12 processes of Co, Cu, Ni and W really gave oxides, but it gave the metal in 7. It was off by a mean 122 K (23% of the absolute temperature; +89 K with its sign) in 11 lowest reported temperatures of growth, most of all on the nitrides, against 79 K for guessing their median. In 11 temperatures of decomposition, many only bounds and none on Cu or Ni, it was off by 264 K (51%; +264 K), or 135 K (26%; +84 K) with graphite, against 66 K. Those figures count as 650 °C the 2 that didn't grow below that, and the 7 that didn't decompose (1 with graphite)."], "members": [{"member": "NiSi(010)", "note": "No temperature can be given in r²SCAN+rVV10 and RPBE. With shared crowding, 698 K. Any metal from the precursor by itself grows at this compound face's rates, though it would soon cover the face, so such growth may be false. The precursor's carbon has no sink in the model's main runs, so any that stays shuts the face, and limits the growth by assumption. A lack of deposition by the precursor alone, or a window's upper end, is therefore no sign that it's stable. In the other limit, if its carbon can also become graphite with no barrier, which may be too easy, the precursor alone first goes on depositing at 375 °C in rev-vdW-DF2. Only bare C atoms and chains become graphite, so any other fragments can jam the face, and delay that by over 100 K.", "rev-vdW-DF2": 723.0, "optB88-vdW": 723.0}, {"member": "NiSi(111)", "note": "No temperature can be given in rev-vdW-DF2, r²SCAN+rVV10, optB88-vdW and RPBE. With shared crowding, 898 K. The precursor's carbon has no sink in the model's main runs, so any that stays shuts the face, and limits the growth by assumption. A lack of deposition by the precursor alone, or a window's upper end, is therefore no sign that it's stable. In the other limit, if its carbon can also become graphite with no barrier, which may be too easy, the precursor alone first goes on depositing at 525 °C in rev-vdW-DF2. Only bare C atoms and chains become graphite, so any other fragments can jam the face, and delay that by over 100 K."}, {"member": "NiSi₂(111)", "note": "No temperature can be given in r²SCAN+rVV10 and RPBE. Any metal from the precursor by itself grows at this compound face's rates, though it would soon cover the face, so such growth may be false. The precursor's carbon has no sink in the model's main runs, so any that stays shuts the face, and limits the growth by assumption. A lack of deposition by the precursor alone, or a window's upper end, is therefore no sign that it's stable. In the other limit, if its carbon can also become graphite with no barrier, which may be too easy, the precursor alone first goes on depositing at 625 °C in rev-vdW-DF2. Only bare C atoms and chains become graphite, so any other fragments can jam the face, and delay that by over 100 K.", "rev-vdW-DF2": 923.0, "optB88-vdW": 898.0}, {"member": "δ-Ni₂Si(100)", "note": "No temperature can be given in rev-vdW-DF2, r²SCAN+rVV10, optB88-vdW and RPBE. With shared crowding, 798 K. The precursor's carbon has no sink in the model's main runs, so any that stays shuts the face, and limits the growth by assumption. A lack of deposition by the precursor alone, or a window's upper end, is therefore no sign that it's stable. In the other limit, if its carbon can also become graphite with no barrier, which may be too easy, the precursor alone first goes on depositing at 450 °C in rev-vdW-DF2. Only bare C atoms and chains become graphite, so any other fragments can jam the face, and delay that by over 100 K."}], "agreement": {"margin": 25.0, "optB88-vdW against rev-vdW-DF2": {"on_each_member's_sign": {"agree": 2, "disagree": 0}, "on_each_pair's_order": {"agree": 1, "disagree": 0}, "mean_difference": -12.5, "mean_absolute_difference_as_percent_of_the_mean_size": 1.5, "mean_absolute_difference_in_changes_between_members_as_percent_of_their_mean_size": 12.5}}}, {"quantity": "the lowest temperature at which one dose of the precursor by itself leaves a C atom a nm² in broken ligands, in K", "methods_and_checks": ["Our own mean-field simulations of thermal ALD on one face of the film, every 25 °C from 50 to 650 °C, with rate constants from plane-wave DFT: rev-vdW-DF2's structures and vibrations, and each functional's single points. Doses are 10 Pa of the precursor for 2 s and 100 Pa of each co-reactant for 10 s. optB88-vdW is close kin to rev-vdW-DF2, and RPBE has no dispersion, which can give a molecule a false barrier to landing. The model has only the film's own surface and buries free carbon only where a quantity says so, so it can miss the decomposition that ends a real window. It assumes that by-products never return, so that an uphill cycle can run, that a dose of Si or B limits itself, and that just one layer of a compound film can react in a cycle, and mixes freely. It also assumes that H and a co-reactant's own species don't crowd the precursor's, though in DFT's layers they do. Many windows rest on that, so a note gives rev-vdW-DF2's value with shared crowding where it differs. Each cycle has its own list of steps, whose choice can change a carbon-bearing precursor's growth hundreds of times, and decide whether there is any. A full layer can jam, since a step's products need their whole size in it, which can give a false lack of growth. Growth can be very sensitive to those sizes: making one residue 7% smaller cut one cycle's a hundredfold, and giving fragments that differ only in H their own sizes, in place of one, moved some onsets by over 200 K, in several functionals alike. Growth counts as the film's where it's near its composition, the precursor doesn't go on depositing with its residues, and no one foreign solid stays favoured, with over one atom a nm² of its foreign elements on the face, through all the doses (in unlimited growth, the precursor's) of the last cycle, or of most of the last ones where they swing. One usually is after some dose, so a real film may be impure. Growth doesn't count as self-limited where a longer dose of the precursor, or of a co-reactant with Al or Zn, was found to raise the deposit steeply, to several layers. All four functionals put every checked deposition from a halide, a carbonyl or RuO4 too far uphill, by about half of its enthalpy's mean size, so a lack of growth, or etching, may be false even where they agree. This model missed our pass mark against published processes (70% of each outcome right, and temperatures within 50 K, better than guessing their median and 75% in order). So did an earlier version, whose cases guided its changes. It ran at its own doses, on flat faces, and is fitted to no case, but wasn't built blind to any. Growth counted, self-limited or not, at any temperature that the paper tried, unless one foreign solid stayed favoured. The figures are rev-vdW-DF2's. Its new cases are too few for a pass. Of 6 processes that grew the metal, it grew it in 3, but all of those are just old cases with one more dose. In 6 that grew an oxide or a nitride, it grew no metal, but nothing else either. For 7 precursors, its temperatures of decomposition were a mean 219 K from the published ones (42% of the absolute temperature; +162 K with its sign), or 120 K (23%; +40 K) if their carbon can become graphite, against 85 K for guessing their median. Many of the published ones are only upper bounds, and one is disputed. On the old cases, which are no test of the changes, it grew the metal in 19 of the 24 that did (RPBE in 4, and rev-vdW-DF2 in 2 if every adsorbate crowds every other), and wrongly in 3 of the 11 that didn't. It was off by 78 K (16%; +58 K) in 18 lowest reported temperatures of growth, against 47 K for guessing, and by 267 K (50%; +255 K) in 8 of decomposition, or 126 K (24%; +37 K) with graphite, against 86 K. Temperatures outside 50 to 650 °C count as those ends, and without graphite 9 of the 15 precursors didn't decompose below 650 °C. Most of the processes that grew the metal burn the ligands of Ru, Rh or Ir, and none confirms the model's growth from a chloride, or of a silicide or an aluminide. The model also missed our pass mark on published processes for Co, Cu, Ni, Pt, W and four nitrides, with no silicide or aluminide among them. They were listed beforehand, but the model was then changed after runs on closely related cycles, and a few weren't calculated. In rev-vdW-DF2 it grew the metal in 13 of 15 that did (7 if every adsorbate crowds every other, and 4 in RPBE), though two of those were only a Cu precursor's own decomposition. The count stayed at 13 until more of nitrogen's steps were added, which made it 14, but that came after these results had been seen, so the gain is no test. It grew the metal in just 2 of 12 more that had been set aside as poorer tests. It grew a conducting nitride in 2 of 10 that did, and only from 450 °C. Of 28 that gave an oxide, another nitride or nothing, it wrongly grew the conductor in 11 (4 with that crowding), and nothing in 14. With O₂ or O₃ as the only co-reactant, all 12 processes of Co, Cu, Ni and W really gave oxides, but it gave the metal in 7. It was off by a mean 122 K (23% of the absolute temperature; +89 K with its sign) in 11 lowest reported temperatures of growth, most of all on the nitrides, against 79 K for guessing their median. In 11 temperatures of decomposition, many only bounds and none on Cu or Ni, it was off by 264 K (51%; +264 K), or 135 K (26%; +84 K) with graphite, against 66 K. Those figures count as 650 °C the 2 that didn't grow below that, and the 7 that didn't decompose (1 with graphite)."], "members": [{"member": "NiSi(010)", "note": "None up to 923 K in RPBE. Perhaps lower in rev-vdW-DF2, r²SCAN+rVV10 and optB88-vdW. Any metal from the precursor by itself grows at this compound face's rates, though it would soon cover the face, so such growth may be false. The precursor's carbon has no sink in the model's main runs, so any that stays shuts the face, and limits the growth by assumption. A lack of deposition by the precursor alone, or a window's upper end, is therefore no sign that it's stable. In the other limit, if its carbon can also become graphite with no barrier, which may be too easy, the precursor alone first goes on depositing at 375 °C in rev-vdW-DF2. Only bare C atoms and chains become graphite, so any other fragments can jam the face, and delay that by over 100 K.", "rev-vdW-DF2": 323.0, "r²SCAN+rVV10": 323.0, "optB88-vdW": 323.0}, {"member": "NiSi(111)", "note": "None up to 923 K in RPBE. Perhaps lower in rev-vdW-DF2, r²SCAN+rVV10 and optB88-vdW. The precursor's carbon has no sink in the model's main runs, so any that stays shuts the face, and limits the growth by assumption. A lack of deposition by the precursor alone, or a window's upper end, is therefore no sign that it's stable. In the other limit, if its carbon can also become graphite with no barrier, which may be too easy, the precursor alone first goes on depositing at 525 °C in rev-vdW-DF2. Only bare C atoms and chains become graphite, so any other fragments can jam the face, and delay that by over 100 K.", "rev-vdW-DF2": 323.0, "r²SCAN+rVV10": 323.0, "optB88-vdW": 323.0}, {"member": "NiSi₂(111)", "note": "None up to 923 K in RPBE. Perhaps lower in rev-vdW-DF2 and optB88-vdW. With shared crowding, 473 K. Any metal from the precursor by itself grows at this compound face's rates, though it would soon cover the face, so such growth may be false. The precursor's carbon has no sink in the model's main runs, so any that stays shuts the face, and limits the growth by assumption. A lack of deposition by the precursor alone, or a window's upper end, is therefore no sign that it's stable. In the other limit, if its carbon can also become graphite with no barrier, which may be too easy, the precursor alone first goes on depositing at 625 °C in rev-vdW-DF2. Only bare C atoms and chains become graphite, so any other fragments can jam the face, and delay that by over 100 K.", "rev-vdW-DF2": 323.0, "r²SCAN+rVV10": 348.0, "optB88-vdW": 323.0}, {"member": "δ-Ni₂Si(100)", "note": "None up to 923 K in RPBE. Perhaps lower in rev-vdW-DF2, r²SCAN+rVV10 and optB88-vdW. With shared crowding, 373 K. The precursor's carbon has no sink in the model's main runs, so any that stays shuts the face, and limits the growth by assumption. A lack of deposition by the precursor alone, or a window's upper end, is therefore no sign that it's stable. In the other limit, if its carbon can also become graphite with no barrier, which may be too easy, the precursor alone first goes on depositing at 450 °C in rev-vdW-DF2. Only bare C atoms and chains become graphite, so any other fragments can jam the face, and delay that by over 100 K.", "rev-vdW-DF2": 323.0, "r²SCAN+rVV10": 323.0, "optB88-vdW": 323.0}], "agreement": {"margin": 25.0, "all methods": {"on_each_member's_sign": {"agree": 4, "disagree": 0}, "on_each_pair's_order": {"agree": 0, "disagree": 0, "too_close_to_tell": 6}}, "r²SCAN+rVV10 against rev-vdW-DF2": {"on_each_member's_sign": {"agree": 4, "disagree": 0}, "on_each_pair's_order": {"agree": 0, "disagree": 0, "too_close_to_tell": 6}, "mean_difference": 6.25, "mean_absolute_difference_as_percent_of_the_mean_size": 1.9, "mean_absolute_difference_in_changes_between_members_as_percent_of_their_mean_size": null}, "optB88-vdW against rev-vdW-DF2": {"on_each_member's_sign": {"agree": 4, "disagree": 0}, "on_each_pair's_order": {"agree": 0, "disagree": 0, "too_close_to_tell": 6}, "mean_difference": 0.0, "mean_absolute_difference_as_percent_of_the_mean_size": 0.0, "mean_absolute_difference_in_changes_between_members_as_percent_of_their_mean_size": null}}}, {"quantity": "the lowest temperature at which the precursor by itself goes on depositing if its carbon can also become graphite with no barrier, in K", "methods_and_checks": ["Our own mean-field simulations of thermal ALD on one face of the film, every 25 °C from 50 to 650 °C, with rate constants from plane-wave DFT: rev-vdW-DF2's structures and vibrations, and each functional's single points. Doses are 10 Pa of the precursor for 2 s and 100 Pa of each co-reactant for 10 s. optB88-vdW is close kin to rev-vdW-DF2, and RPBE has no dispersion, which can give a molecule a false barrier to landing. The model has only the film's own surface and buries free carbon only where a quantity says so, so it can miss the decomposition that ends a real window. It assumes that by-products never return, so that an uphill cycle can run, that a dose of Si or B limits itself, and that just one layer of a compound film can react in a cycle, and mixes freely. It also assumes that H and a co-reactant's own species don't crowd the precursor's, though in DFT's layers they do. Many windows rest on that, so a note gives rev-vdW-DF2's value with shared crowding where it differs. Each cycle has its own list of steps, whose choice can change a carbon-bearing precursor's growth hundreds of times, and decide whether there is any. A full layer can jam, since a step's products need their whole size in it, which can give a false lack of growth. Growth can be very sensitive to those sizes: making one residue 7% smaller cut one cycle's a hundredfold, and giving fragments that differ only in H their own sizes, in place of one, moved some onsets by over 200 K, in several functionals alike. Growth counts as the film's where it's near its composition, the precursor doesn't go on depositing with its residues, and no one foreign solid stays favoured, with over one atom a nm² of its foreign elements on the face, through all the doses (in unlimited growth, the precursor's) of the last cycle, or of most of the last ones where they swing. One usually is after some dose, so a real film may be impure. Growth doesn't count as self-limited where a longer dose of the precursor, or of a co-reactant with Al or Zn, was found to raise the deposit steeply, to several layers. All four functionals put every checked deposition from a halide, a carbonyl or RuO4 too far uphill, by about half of its enthalpy's mean size, so a lack of growth, or etching, may be false even where they agree. This model missed our pass mark against published processes (70% of each outcome right, and temperatures within 50 K, better than guessing their median and 75% in order). So did an earlier version, whose cases guided its changes. It ran at its own doses, on flat faces, and is fitted to no case, but wasn't built blind to any. Growth counted, self-limited or not, at any temperature that the paper tried, unless one foreign solid stayed favoured. The figures are rev-vdW-DF2's. Its new cases are too few for a pass. Of 6 processes that grew the metal, it grew it in 3, but all of those are just old cases with one more dose. In 6 that grew an oxide or a nitride, it grew no metal, but nothing else either. For 7 precursors, its temperatures of decomposition were a mean 219 K from the published ones (42% of the absolute temperature; +162 K with its sign), or 120 K (23%; +40 K) if their carbon can become graphite, against 85 K for guessing their median. Many of the published ones are only upper bounds, and one is disputed. On the old cases, which are no test of the changes, it grew the metal in 19 of the 24 that did (RPBE in 4, and rev-vdW-DF2 in 2 if every adsorbate crowds every other), and wrongly in 3 of the 11 that didn't. It was off by 78 K (16%; +58 K) in 18 lowest reported temperatures of growth, against 47 K for guessing, and by 267 K (50%; +255 K) in 8 of decomposition, or 126 K (24%; +37 K) with graphite, against 86 K. Temperatures outside 50 to 650 °C count as those ends, and without graphite 9 of the 15 precursors didn't decompose below 650 °C. Most of the processes that grew the metal burn the ligands of Ru, Rh or Ir, and none confirms the model's growth from a chloride, or of a silicide or an aluminide. The model also missed our pass mark on published processes for Co, Cu, Ni, Pt, W and four nitrides, with no silicide or aluminide among them. They were listed beforehand, but the model was then changed after runs on closely related cycles, and a few weren't calculated. In rev-vdW-DF2 it grew the metal in 13 of 15 that did (7 if every adsorbate crowds every other, and 4 in RPBE), though two of those were only a Cu precursor's own decomposition. The count stayed at 13 until more of nitrogen's steps were added, which made it 14, but that came after these results had been seen, so the gain is no test. It grew the metal in just 2 of 12 more that had been set aside as poorer tests. It grew a conducting nitride in 2 of 10 that did, and only from 450 °C. Of 28 that gave an oxide, another nitride or nothing, it wrongly grew the conductor in 11 (4 with that crowding), and nothing in 14. With O₂ or O₃ as the only co-reactant, all 12 processes of Co, Cu, Ni and W really gave oxides, but it gave the metal in 7. It was off by a mean 122 K (23% of the absolute temperature; +89 K with its sign) in 11 lowest reported temperatures of growth, most of all on the nitrides, against 79 K for guessing their median. In 11 temperatures of decomposition, many only bounds and none on Cu or Ni, it was off by 264 K (51%; +264 K), or 135 K (26%; +84 K) with graphite, against 66 K. Those figures count as 650 °C the 2 that didn't grow below that, and the 7 that didn't decompose (1 with graphite)."], "members": [{"member": "NiSi(010)", "note": "No temperature can be given in RPBE. With shared crowding, 673 K. Any metal from the precursor by itself grows at this compound face's rates, though it would soon cover the face, so such growth may be false. The precursor's carbon has no sink in the model's main runs, so any that stays shuts the face, and limits the growth by assumption. A lack of deposition by the precursor alone, or a window's upper end, is therefore no sign that it's stable. In the other limit, if its carbon can also become graphite with no barrier, which may be too easy, the precursor alone first goes on depositing at 375 °C in rev-vdW-DF2. Only bare C atoms and chains become graphite, so any other fragments can jam the face, and delay that by over 100 K.", "rev-vdW-DF2": 648.0, "r²SCAN+rVV10": 673.0, "optB88-vdW": 673.0}, {"member": "NiSi(111)", "note": "No temperature can be given in RPBE. With shared crowding, 823 K. The precursor's carbon has no sink in the model's main runs, so any that stays shuts the face, and limits the growth by assumption. A lack of deposition by the precursor alone, or a window's upper end, is therefore no sign that it's stable. In the other limit, if its carbon can also become graphite with no barrier, which may be too easy, the precursor alone first goes on depositing at 525 °C in rev-vdW-DF2. Only bare C atoms and chains become graphite, so any other fragments can jam the face, and delay that by over 100 K.", "rev-vdW-DF2": 798.0, "r²SCAN+rVV10": 773.0, "optB88-vdW": 773.0}, {"member": "NiSi₂(111)", "note": "No temperature can be given in r²SCAN+rVV10 and RPBE. With shared crowding, none. Any metal from the precursor by itself grows at this compound face's rates, though it would soon cover the face, so such growth may be false. The precursor's carbon has no sink in the model's main runs, so any that stays shuts the face, and limits the growth by assumption. A lack of deposition by the precursor alone, or a window's upper end, is therefore no sign that it's stable. In the other limit, if its carbon can also become graphite with no barrier, which may be too easy, the precursor alone first goes on depositing at 625 °C in rev-vdW-DF2. Only bare C atoms and chains become graphite, so any other fragments can jam the face, and delay that by over 100 K.", "rev-vdW-DF2": 898.0, "optB88-vdW": 898.0}, {"member": "δ-Ni₂Si(100)", "note": "No temperature can be given in RPBE. With shared crowding, 748 K. The precursor's carbon has no sink in the model's main runs, so any that stays shuts the face, and limits the growth by assumption. A lack of deposition by the precursor alone, or a window's upper end, is therefore no sign that it's stable. In the other limit, if its carbon can also become graphite with no barrier, which may be too easy, the precursor alone first goes on depositing at 450 °C in rev-vdW-DF2. Only bare C atoms and chains become graphite, so any other fragments can jam the face, and delay that by over 100 K.", "rev-vdW-DF2": 723.0, "r²SCAN+rVV10": 748.0, "optB88-vdW": 723.0}], "agreement": {"margin": 25.0, "all methods": {"on_each_member's_sign": {"agree": 4, "disagree": 0}, "on_each_pair's_order": {"agree": 5, "disagree": 0, "too_close_to_tell": 1}}, "optB88-vdW against rev-vdW-DF2": {"on_each_member's_sign": {"agree": 4, "disagree": 0}, "on_each_pair's_order": {"agree": 6, "disagree": 0}, "mean_difference": 0.0, "mean_absolute_difference_as_percent_of_the_mean_size": 1.6, "mean_absolute_difference_in_changes_between_members_as_percent_of_their_mean_size": 18.2}, "r²SCAN+rVV10 against rev-vdW-DF2": {"on_each_member's_sign": {"agree": 3, "disagree": 0}, "on_each_pair's_order": {"agree": 2, "disagree": 0, "too_close_to_tell": 1}, "mean_difference": 8.33, "mean_absolute_difference_as_percent_of_the_mean_size": 3.5, "mean_absolute_difference_in_changes_between_members_as_percent_of_their_mean_size": 33.3}}}, {"quantity": "the width of the film's window of self-limited growth up to 400 °C, in K (25 for each temperature in it)", "methods_and_checks": ["Our own mean-field simulations of thermal ALD on one face of the film, every 25 °C from 50 to 650 °C, with rate constants from plane-wave DFT: rev-vdW-DF2's structures and vibrations, and each functional's single points. Doses are 10 Pa of the precursor for 2 s and 100 Pa of each co-reactant for 10 s. optB88-vdW is close kin to rev-vdW-DF2, and RPBE has no dispersion, which can give a molecule a false barrier to landing. The model has only the film's own surface and buries free carbon only where a quantity says so, so it can miss the decomposition that ends a real window. It assumes that by-products never return, so that an uphill cycle can run, that a dose of Si or B limits itself, and that just one layer of a compound film can react in a cycle, and mixes freely. It also assumes that H and a co-reactant's own species don't crowd the precursor's, though in DFT's layers they do. Many windows rest on that, so a note gives rev-vdW-DF2's value with shared crowding where it differs. Each cycle has its own list of steps, whose choice can change a carbon-bearing precursor's growth hundreds of times, and decide whether there is any. A full layer can jam, since a step's products need their whole size in it, which can give a false lack of growth. Growth can be very sensitive to those sizes: making one residue 7% smaller cut one cycle's a hundredfold, and giving fragments that differ only in H their own sizes, in place of one, moved some onsets by over 200 K, in several functionals alike. Growth counts as the film's where it's near its composition, the precursor doesn't go on depositing with its residues, and no one foreign solid stays favoured, with over one atom a nm² of its foreign elements on the face, through all the doses (in unlimited growth, the precursor's) of the last cycle, or of most of the last ones where they swing. One usually is after some dose, so a real film may be impure. Growth doesn't count as self-limited where a longer dose of the precursor, or of a co-reactant with Al or Zn, was found to raise the deposit steeply, to several layers. All four functionals put every checked deposition from a halide, a carbonyl or RuO4 too far uphill, by about half of its enthalpy's mean size, so a lack of growth, or etching, may be false even where they agree. This model missed our pass mark against published processes (70% of each outcome right, and temperatures within 50 K, better than guessing their median and 75% in order). So did an earlier version, whose cases guided its changes. It ran at its own doses, on flat faces, and is fitted to no case, but wasn't built blind to any. Growth counted, self-limited or not, at any temperature that the paper tried, unless one foreign solid stayed favoured. The figures are rev-vdW-DF2's. Its new cases are too few for a pass. Of 6 processes that grew the metal, it grew it in 3, but all of those are just old cases with one more dose. In 6 that grew an oxide or a nitride, it grew no metal, but nothing else either. For 7 precursors, its temperatures of decomposition were a mean 219 K from the published ones (42% of the absolute temperature; +162 K with its sign), or 120 K (23%; +40 K) if their carbon can become graphite, against 85 K for guessing their median. Many of the published ones are only upper bounds, and one is disputed. On the old cases, which are no test of the changes, it grew the metal in 19 of the 24 that did (RPBE in 4, and rev-vdW-DF2 in 2 if every adsorbate crowds every other), and wrongly in 3 of the 11 that didn't. It was off by 78 K (16%; +58 K) in 18 lowest reported temperatures of growth, against 47 K for guessing, and by 267 K (50%; +255 K) in 8 of decomposition, or 126 K (24%; +37 K) with graphite, against 86 K. Temperatures outside 50 to 650 °C count as those ends, and without graphite 9 of the 15 precursors didn't decompose below 650 °C. Most of the processes that grew the metal burn the ligands of Ru, Rh or Ir, and none confirms the model's growth from a chloride, or of a silicide or an aluminide. The model also missed our pass mark on published processes for Co, Cu, Ni, Pt, W and four nitrides, with no silicide or aluminide among them. They were listed beforehand, but the model was then changed after runs on closely related cycles, and a few weren't calculated. In rev-vdW-DF2 it grew the metal in 13 of 15 that did (7 if every adsorbate crowds every other, and 4 in RPBE), though two of those were only a Cu precursor's own decomposition. The count stayed at 13 until more of nitrogen's steps were added, which made it 14, but that came after these results had been seen, so the gain is no test. It grew the metal in just 2 of 12 more that had been set aside as poorer tests. It grew a conducting nitride in 2 of 10 that did, and only from 450 °C. Of 28 that gave an oxide, another nitride or nothing, it wrongly grew the conductor in 11 (4 with that crowding), and nothing in 14. With O₂ or O₃ as the only co-reactant, all 12 processes of Co, Cu, Ni and W really gave oxides, but it gave the metal in 7. It was off by a mean 122 K (23% of the absolute temperature; +89 K with its sign) in 11 lowest reported temperatures of growth, most of all on the nitrides, against 79 K for guessing their median. In 11 temperatures of decomposition, many only bounds and none on Cu or Ni, it was off by 264 K (51%; +264 K), or 135 K (26%; +84 K) with graphite, against 66 K. Those figures count as 650 °C the 2 that didn't grow below that, and the 7 that didn't decompose (1 with graphite)."], "members": [{"member": "NiSi(010)", "note": "Any metal from the precursor by itself grows at this compound face's rates, though it would soon cover the face, so such growth may be false. The precursor's carbon has no sink in the model's main runs, so any that stays shuts the face, and limits the growth by assumption. A lack of deposition by the precursor alone, or a window's upper end, is therefore no sign that it's stable. In the other limit, if its carbon can also become graphite with no barrier, which may be too easy, the precursor alone first goes on depositing at 375 °C in rev-vdW-DF2. Only bare C atoms and chains become graphite, so any other fragments can jam the face, and delay that by over 100 K. Growth counts as self-limited at 625 to 650 °C in rev-vdW-DF2; 475 and 600 to 650 °C in optB88-vdW, though it's unlimited at a lower temperature. Only thresholds tell the two apart, so it may still rise in step with the dose. ", "rev-vdW-DF2": 0.0, "r²SCAN+rVV10": 0.0, "optB88-vdW": 0.0, "RPBE": 0.0}, {"member": "NiSi(111)", "note": "The precursor's carbon has no sink in the model's main runs, so any that stays shuts the face, and limits the growth by assumption. A lack of deposition by the precursor alone, or a window's upper end, is therefore no sign that it's stable. In the other limit, if its carbon can also become graphite with no barrier, which may be too easy, the precursor alone first goes on depositing at 525 °C in rev-vdW-DF2. Only bare C atoms and chains become graphite, so any other fragments can jam the face, and delay that by over 100 K.", "rev-vdW-DF2": 0.0, "r²SCAN+rVV10": 0.0, "optB88-vdW": 0.0, "RPBE": 0.0}, {"member": "NiSi₂(111)", "note": "With shared crowding, 25 K. Any metal from the precursor by itself grows at this compound face's rates, though it would soon cover the face, so such growth may be false. The precursor's carbon has no sink in the model's main runs, so any that stays shuts the face, and limits the growth by assumption. A lack of deposition by the precursor alone, or a window's upper end, is therefore no sign that it's stable. In the other limit, if its carbon can also become graphite with no barrier, which may be too easy, the precursor alone first goes on depositing at 625 °C in rev-vdW-DF2. Only bare C atoms and chains become graphite, so any other fragments can jam the face, and delay that by over 100 K. In rev-vdW-DF2 at 125 °C a dose converts or removes nearly all of the main solid in the one layer within reach, so with a deeper reach it might go on.", "rev-vdW-DF2": 275.0, "r²SCAN+rVV10": 250.0, "optB88-vdW": 200.0, "RPBE": 0.0}, {"member": "δ-Ni₂Si(100)", "note": "The precursor's carbon has no sink in the model's main runs, so any that stays shuts the face, and limits the growth by assumption. A lack of deposition by the precursor alone, or a window's upper end, is therefore no sign that it's stable. In the other limit, if its carbon can also become graphite with no barrier, which may be too easy, the precursor alone first goes on depositing at 450 °C in rev-vdW-DF2. Only bare C atoms and chains become graphite, so any other fragments can jam the face, and delay that by over 100 K. Near or below the simulated amounts of Si*, DFT's layers rebuild the face or react, so their saturation is unsure, and a real face may go on reacting.", "rev-vdW-DF2": 0.0, "r²SCAN+rVV10": 0.0, "optB88-vdW": 0.0, "RPBE": 0.0}], "agreement": {"margin": 25.0, "all methods but RPBE": {"on_each_member's_sign": {"agree": 1, "disagree": 0, "too_close_to_tell": 3}, "on_each_pair's_order": {"agree": 3, "disagree": 0, "too_close_to_tell": 3}}, "all methods": {"on_each_member's_sign": {"agree": 0, "disagree": 0, "too_close_to_tell": 4}, "on_each_pair's_order": {"agree": 0, "disagree": 0, "too_close_to_tell": 6}}, "r²SCAN+rVV10 against rev-vdW-DF2": {"on_each_member's_sign": {"agree": 1, "disagree": 0, "too_close_to_tell": 3}, "on_each_pair's_order": {"agree": 3, "disagree": 0, "too_close_to_tell": 3}, "mean_difference": -6.25, "mean_absolute_difference_as_percent_of_the_mean_size": 9.1, "mean_absolute_difference_in_changes_between_members_as_percent_of_their_mean_size": 9.1}, "optB88-vdW against rev-vdW-DF2": {"on_each_member's_sign": {"agree": 1, "disagree": 0, "too_close_to_tell": 3}, "on_each_pair's_order": {"agree": 3, "disagree": 0, "too_close_to_tell": 3}, "mean_difference": -18.8, "mean_absolute_difference_as_percent_of_the_mean_size": 27.3, "mean_absolute_difference_in_changes_between_members_as_percent_of_their_mean_size": 27.3}, "RPBE against rev-vdW-DF2": {"on_each_member's_sign": {"agree": 0, "disagree": 0, "too_close_to_tell": 4}, "on_each_pair's_order": {"agree": 0, "disagree": 0, "too_close_to_tell": 6}, "mean_difference": -68.8, "mean_absolute_difference_as_percent_of_the_mean_size": 100.0, "mean_absolute_difference_in_changes_between_members_as_percent_of_their_mean_size": 100.0}}}]}